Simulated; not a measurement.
{"series": "Diffusion of N along grain boundaries of W (bcc)", "what_changes": "the boundary", "about": "These values are gathered from the members' own records, and the series may have further members that aren't given here. A pair of members is compared in the methods that have both. The methods disagree on it if two put it in opposite orders, each by more than any stated margin, and it's otherwise too close to tell if one is within that margin. Signs are counted likewise. A percentage is null where the mean size is within the margin. Agreement between methods doesn't show that they're right.", "quantities": [{"quantity": "activation energy in the easiest direction, in eV", "methods_and_checks": ["r²SCAN forms and saddles in the DFT code, from a learned potential's search, with the other methods as single points on those structures, scaled to their own lattices. They're at 0 K, with one defect in a small periodic cell. Each activation energy counts from the lowest state in its own cell, so a boundary that binds the mover can have a higher one than the crystal and still carry more. H, B, C, N and O were made to travel only as interstitials. This sort missed its lab check, of activation energies in metals. Differences between guests in one metal were off by 0.41 eV, or 148% of their measured size. Differences between metals' self-diffusion were off by 0.50 eV, or 54% of their measured size. Most guests' measurements are of the triple product, which includes segregation, and were compared with the route's top over the guest in the perfect crystal. The median of three of our higher-energy boundaries stood for a polycrystal. Each was taken in its easiest direction, though a real polycrystal needs the harder ones too."], "members": [{"member": "Σ3 (112)[1-10] symmetric tilt boundary", "r²SCAN": 1.93, "PBEsol": 1.9, "RPBE": 1.71}, {"member": "Σ3 (110) twist boundary", "r²SCAN": 1.81, "PBEsol": 1.78, "RPBE": 1.6}, {"member": "Σ5 (310)[001] symmetric tilt boundary", "r²SCAN": 1.16, "PBEsol": 1.15, "RPBE": 1.1}, {"member": "Σ13 (510)[001] symmetric tilt boundary", "r²SCAN": 0.87, "PBEsol": 0.82, "RPBE": 0.8}, {"member": "Σ7 (321)[-111] symmetric tilt boundary", "r²SCAN": 0.57, "PBEsol": 0.6, "RPBE": 0.52}, {"member": "Σ13 (431)[-111] symmetric tilt boundary", "r²SCAN": 1.01, "PBEsol": 0.99, "RPBE": 0.92}, {"member": "Σ11 (332)[1-10] symmetric tilt boundary", "r²SCAN": 1.69, "PBEsol": 1.69, "RPBE": 1.59}, {"member": "Σ3 (111)[1-10] symmetric tilt boundary", "r²SCAN": 2.37, "PBEsol": 2.48, "RPBE": 2.19}, {"member": "Σ11 (113)[1-10] symmetric tilt boundary", "r²SCAN": 1.18, "PBEsol": 1.17, "RPBE": 1.01}, {"member": "Σ9 (114)[1-10] symmetric tilt boundary", "r²SCAN": 0.94, "PBEsol": 1.01, "RPBE": 0.89}, {"member": "Σ19 (116)[1-10] symmetric tilt boundary", "r²SCAN": 0.97, "PBEsol": 0.99, "RPBE": 0.91}, {"member": "Σ17 (530)[001] symmetric tilt boundary", "r²SCAN": 1.22, "PBEsol": 1.28, "RPBE": 1.08}, {"member": "Σ5 (210)[001] symmetric tilt boundary", "r²SCAN": 0.99, "PBEsol": 0.95, "RPBE": 0.92}, {"member": "Σ9 (221)[1-10] symmetric tilt boundary", "note": "For N as an interstitial, at the boundary: in this narrow cell it can travel through its periodic image, by a closed row of displaced atoms or by leaving a part of itself behind, which is no lone defect's route. Such forms, and the hops whose proposed paths do so, were set aside. ", "r²SCAN": 1.66, "PBEsol": 1.66, "RPBE": 1.61}, {"member": "Σ5 (001) twist boundary", "r²SCAN": 1.7, "PBEsol": 1.55, "RPBE": 1.37}], "agreement": {"margin": 0.05, "all methods": {"on_each_member's_sign": {"agree": 15, "disagree": 0}, "on_each_pair's_order": {"agree": 91, "disagree": 0, "too_close_to_tell": 14}}, "PBEsol against r²SCAN": {"on_each_member's_sign": {"agree": 15, "disagree": 0}, "on_each_pair's_order": {"agree": 94, "disagree": 0, "too_close_to_tell": 11}, "mean_difference": -0.00333, "mean_absolute_difference_as_percent_of_the_mean_size": 3.1, "mean_absolute_difference_in_changes_between_members_as_percent_of_their_mean_size": 11.7}, "RPBE against r²SCAN": {"on_each_member's_sign": {"agree": 15, "disagree": 0}, "on_each_pair's_order": {"agree": 91, "disagree": 0, "too_close_to_tell": 14}, "mean_difference": -0.123, "mean_absolute_difference_as_percent_of_the_mean_size": 9.2, "mean_absolute_difference_in_changes_between_members_as_percent_of_their_mean_size": 16.0}}}, {"quantity": "segregation energy of the lowest state, in eV (negative where it's bound)", "methods_and_checks": ["r²SCAN forms and saddles in the DFT code, from a learned potential's search, with the other methods as single points on those structures, scaled to their own lattices. They're at 0 K, with one defect in a small periodic cell. Each activation energy counts from the lowest state in its own cell, so a boundary that binds the mover can have a higher one than the crystal and still carry more. H, B, C, N and O were made to travel only as interstitials. This sort missed its lab check, of activation energies in metals. Differences between guests in one metal were off by 0.41 eV, or 148% of their measured size. Differences between metals' self-diffusion were off by 0.50 eV, or 54% of their measured size. Most guests' measurements are of the triple product, which includes segregation, and were compared with the route's top over the guest in the perfect crystal. The median of three of our higher-energy boundaries stood for a polycrystal. Each was taken in its easiest direction, though a real polycrystal needs the harder ones too."], "members": [{"member": "Σ3 (112)[1-10] symmetric tilt boundary", "r²SCAN": -1.84, "PBEsol": -1.81, "RPBE": -1.68}, {"member": "Σ3 (110) twist boundary", "r²SCAN": -1.71, "PBEsol": -1.67, "RPBE": -1.56}, {"member": "Σ5 (310)[001] symmetric tilt boundary", "r²SCAN": -2.39, "PBEsol": -2.38, "RPBE": -2.27}, {"member": "Σ13 (510)[001] symmetric tilt boundary", "r²SCAN": -2.71, "PBEsol": -2.56, "RPBE": -2.51}, {"member": "Σ7 (321)[-111] symmetric tilt boundary", "r²SCAN": -2.3, "PBEsol": -2.25, "RPBE": -2.14}, {"member": "Σ13 (431)[-111] symmetric tilt boundary", "r²SCAN": -2.48, "PBEsol": -2.4, "RPBE": -2.3}, {"member": "Σ11 (332)[1-10] symmetric tilt boundary", "r²SCAN": -3.21, "PBEsol": -3.17, "RPBE": -3.03}, {"member": "Σ3 (111)[1-10] symmetric tilt boundary", "r²SCAN": -3.27, "PBEsol": -3.18, "RPBE": -2.96}, {"member": "Σ11 (113)[1-10] symmetric tilt boundary", "r²SCAN": -2.96, "PBEsol": -2.91, "RPBE": -2.66}, {"member": "Σ9 (114)[1-10] symmetric tilt boundary", "r²SCAN": -2.62, "PBEsol": -2.53, "RPBE": -2.43}, {"member": "Σ19 (116)[1-10] symmetric tilt boundary", "r²SCAN": -2.8, "PBEsol": -2.7, "RPBE": -2.58}, {"member": "Σ17 (530)[001] symmetric tilt boundary", "r²SCAN": -2.59, "PBEsol": -2.5, "RPBE": -2.37}, {"member": "Σ5 (210)[001] symmetric tilt boundary", "r²SCAN": -2.94, "PBEsol": -2.84, "RPBE": -2.76}, {"member": "Σ9 (221)[1-10] symmetric tilt boundary", "note": "For N as an interstitial, at the boundary: in this narrow cell it can travel through its periodic image, by a closed row of displaced atoms or by leaving a part of itself behind, which is no lone defect's route. Such forms, and the hops whose proposed paths do so, were set aside. ", "r²SCAN": -3.24, "PBEsol": -3.26, "RPBE": -3.09}, {"member": "Σ5 (001) twist boundary", "r²SCAN": -3.52, "PBEsol": -3.35, "RPBE": -3.1}], "agreement": {"margin": 0.05, "all methods": {"on_each_member's_sign": {"agree": 15, "disagree": 0}, "on_each_pair's_order": {"agree": 97, "disagree": 2, "too_close_to_tell": 6}}, "PBEsol against r²SCAN": {"on_each_member's_sign": {"agree": 15, "disagree": 0}, "on_each_pair's_order": {"agree": 98, "disagree": 0, "too_close_to_tell": 7}, "mean_difference": 0.0713, "mean_absolute_difference_as_percent_of_the_mean_size": 2.7, "mean_absolute_difference_in_changes_between_members_as_percent_of_their_mean_size": 9.6}, "RPBE against r²SCAN": {"on_each_member's_sign": {"agree": 15, "disagree": 0}, "on_each_pair's_order": {"agree": 98, "disagree": 1, "too_close_to_tell": 6}, "mean_difference": 0.209, "mean_absolute_difference_as_percent_of_the_mean_size": 7.7, "mean_absolute_difference_in_changes_between_members_as_percent_of_their_mean_size": 13.6}}}, {"quantity": "activation energy in the easiest direction less the perfect crystal's, in eV", "methods_and_checks": ["r²SCAN forms and saddles in the DFT code, from a learned potential's search, with the other methods as single points on those structures, scaled to their own lattices. They're at 0 K, with one defect in a small periodic cell. Each activation energy counts from the lowest state in its own cell, so a boundary that binds the mover can have a higher one than the crystal and still carry more. H, B, C, N and O were made to travel only as interstitials. This sort missed its lab check, of activation energies in metals. Differences between guests in one metal were off by 0.41 eV, or 148% of their measured size. Differences between metals' self-diffusion were off by 0.50 eV, or 54% of their measured size. Most guests' measurements are of the triple product, which includes segregation, and were compared with the route's top over the guest in the perfect crystal. The median of three of our higher-energy boundaries stood for a polycrystal. Each was taken in its easiest direction, though a real polycrystal needs the harder ones too."], "members": [{"member": "Σ3 (112)[1-10] symmetric tilt boundary", "r²SCAN": 1.11, "PBEsol": 1.14, "RPBE": 1.03}, {"member": "Σ3 (110) twist boundary", "r²SCAN": 0.98, "PBEsol": 1.02, "RPBE": 0.92}, {"member": "Σ5 (310)[001] symmetric tilt boundary", "r²SCAN": 0.33, "PBEsol": 0.39, "RPBE": 0.42}, {"member": "Σ13 (510)[001] symmetric tilt boundary", "r²SCAN": 0.05, "PBEsol": 0.05, "RPBE": 0.12}, {"member": "Σ7 (321)[-111] symmetric tilt boundary", "r²SCAN": -0.25, "PBEsol": -0.17, "RPBE": -0.16}, {"member": "Σ13 (431)[-111] symmetric tilt boundary", "r²SCAN": 0.19, "PBEsol": 0.23, "RPBE": 0.24}, {"member": "Σ11 (332)[1-10] symmetric tilt boundary", "r²SCAN": 0.87, "PBEsol": 0.93, "RPBE": 0.91}, {"member": "Σ3 (111)[1-10] symmetric tilt boundary", "r²SCAN": 1.55, "PBEsol": 1.72, "RPBE": 1.51}, {"member": "Σ11 (113)[1-10] symmetric tilt boundary", "r²SCAN": 0.36, "PBEsol": 0.41, "RPBE": 0.33}, {"member": "Σ9 (114)[1-10] symmetric tilt boundary", "r²SCAN": 0.12, "PBEsol": 0.25, "RPBE": 0.21}, {"member": "Σ19 (116)[1-10] symmetric tilt boundary", "r²SCAN": 0.14, "PBEsol": 0.23, "RPBE": 0.23}, {"member": "Σ17 (530)[001] symmetric tilt boundary", "r²SCAN": 0.39, "PBEsol": 0.52, "RPBE": 0.4}, {"member": "Σ5 (210)[001] symmetric tilt boundary", "r²SCAN": 0.17, "PBEsol": 0.19, "RPBE": 0.24}, {"member": "Σ9 (221)[1-10] symmetric tilt boundary", "note": "For N as an interstitial, at the boundary: in this narrow cell it can travel through its periodic image, by a closed row of displaced atoms or by leaving a part of itself behind, which is no lone defect's route. Such forms, and the hops whose proposed paths do so, were set aside. ", "r²SCAN": 0.84, "PBEsol": 0.89, "RPBE": 0.93}, {"member": "Σ5 (001) twist boundary", "r²SCAN": 0.88, "PBEsol": 0.78, "RPBE": 0.69}], "agreement": {"margin": 0.05, "all methods": {"on_each_member's_sign": {"agree": 14, "disagree": 0, "too_close_to_tell": 1}, "on_each_pair's_order": {"agree": 91, "disagree": 0, "too_close_to_tell": 14}}, "PBEsol against r²SCAN": {"on_each_member's_sign": {"agree": 14, "disagree": 0, "too_close_to_tell": 1}, "on_each_pair's_order": {"agree": 94, "disagree": 0, "too_close_to_tell": 11}, "mean_difference": 0.0567, "mean_absolute_difference_as_percent_of_the_mean_size": 12.8, "mean_absolute_difference_in_changes_between_members_as_percent_of_their_mean_size": 12.2}, "RPBE against r²SCAN": {"on_each_member's_sign": {"agree": 14, "disagree": 0, "too_close_to_tell": 1}, "on_each_pair's_order": {"agree": 91, "disagree": 0, "too_close_to_tell": 14}, "mean_difference": 0.0193, "mean_absolute_difference_as_percent_of_the_mean_size": 13.2, "mean_absolute_difference_in_changes_between_members_as_percent_of_their_mean_size": 16.0}}}, {"quantity": "activation energy of that mover's dilute flux in the easiest direction less the perfect crystal's, in eV (with the segregation energy counted)", "methods_and_checks": ["r²SCAN forms and saddles in the DFT code, from a learned potential's search, with the other methods as single points on those structures, scaled to their own lattices. They're at 0 K, with one defect in a small periodic cell. Each activation energy counts from the lowest state in its own cell, so a boundary that binds the mover can have a higher one than the crystal and still carry more. H, B, C, N and O were made to travel only as interstitials. This sort missed its lab check, of activation energies in metals. Differences between guests in one metal were off by 0.41 eV, or 148% of their measured size. Differences between metals' self-diffusion were off by 0.50 eV, or 54% of their measured size. Most guests' measurements are of the triple product, which includes segregation, and were compared with the route's top over the guest in the perfect crystal. The median of three of our higher-energy boundaries stood for a polycrystal. Each was taken in its easiest direction, though a real polycrystal needs the harder ones too."], "members": [{"member": "Σ3 (112)[1-10] symmetric tilt boundary", "r²SCAN": -0.73, "PBEsol": -0.67, "RPBE": -0.65}, {"member": "Σ3 (110) twist boundary", "r²SCAN": -0.73, "PBEsol": -0.66, "RPBE": -0.64}, {"member": "Σ5 (310)[001] symmetric tilt boundary", "r²SCAN": -2.05, "PBEsol": -1.99, "RPBE": -1.85}, {"member": "Σ13 (510)[001] symmetric tilt boundary", "r²SCAN": -2.66, "PBEsol": -2.51, "RPBE": -2.39}, {"member": "Σ7 (321)[-111] symmetric tilt boundary", "r²SCAN": -2.55, "PBEsol": -2.42, "RPBE": -2.3}, {"member": "Σ13 (431)[-111] symmetric tilt boundary", "r²SCAN": -2.3, "PBEsol": -2.17, "RPBE": -2.06}, {"member": "Σ11 (332)[1-10] symmetric tilt boundary", "r²SCAN": -2.34, "PBEsol": -2.23, "RPBE": -2.12}, {"member": "Σ3 (111)[1-10] symmetric tilt boundary", "r²SCAN": -1.73, "PBEsol": -1.46, "RPBE": -1.45}, {"member": "Σ11 (113)[1-10] symmetric tilt boundary", "r²SCAN": -2.6, "PBEsol": -2.5, "RPBE": -2.33}, {"member": "Σ9 (114)[1-10] symmetric tilt boundary", "r²SCAN": -2.5, "PBEsol": -2.28, "RPBE": -2.22}, {"member": "Σ19 (116)[1-10] symmetric tilt boundary", "r²SCAN": -2.65, "PBEsol": -2.47, "RPBE": -2.35}, {"member": "Σ17 (530)[001] symmetric tilt boundary", "r²SCAN": -2.19, "PBEsol": -1.98, "RPBE": -1.97}, {"member": "Σ5 (210)[001] symmetric tilt boundary", "r²SCAN": -2.78, "PBEsol": -2.65, "RPBE": -2.52}, {"member": "Σ9 (221)[1-10] symmetric tilt boundary", "note": "For N as an interstitial, at the boundary: in this narrow cell it can travel through its periodic image, by a closed row of displaced atoms or by leaving a part of itself behind, which is no lone defect's route. Such forms, and the hops whose proposed paths do so, were set aside. ", "r²SCAN": -2.4, "PBEsol": -2.37, "RPBE": -2.16}, {"member": "Σ5 (001) twist boundary", "r²SCAN": -2.64, "PBEsol": -2.57, "RPBE": -2.41}], "agreement": {"margin": 0.05, "all methods": {"on_each_member's_sign": {"agree": 15, "disagree": 0}, "on_each_pair's_order": {"agree": 89, "disagree": 1, "too_close_to_tell": 15}}, "PBEsol against r²SCAN": {"on_each_member's_sign": {"agree": 15, "disagree": 0}, "on_each_pair's_order": {"agree": 90, "disagree": 1, "too_close_to_tell": 14}, "mean_difference": 0.128, "mean_absolute_difference_as_percent_of_the_mean_size": 5.8, "mean_absolute_difference_in_changes_between_members_as_percent_of_their_mean_size": 11.9}, "RPBE against r²SCAN": {"on_each_member's_sign": {"agree": 15, "disagree": 0}, "on_each_pair's_order": {"agree": 94, "disagree": 0, "too_close_to_tell": 11}, "mean_difference": 0.229, "mean_absolute_difference_as_percent_of_the_mean_size": 10.4, "mean_absolute_difference_in_changes_between_members_as_percent_of_their_mean_size": 10.1}}}]}